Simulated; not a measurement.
{"formula": "Ra(IO3)2", "space_group": "C2/c", "property": "orbital make-up of the electronic states", "method": {"name": "r²SCAN, with Löwdin's projections of the states", "program": "our DFT code", "known_error": "In our tests on 61 crystals, our DFT code and VASP agreed within 0.05 eV on a centre and 1 point on a share nine times in ten, but another choice of orbitals often changes a share by 10 to 60% of itself, and typically moves a centre by 0.1 eV, or by 0.3 for an early metal's d and 0.7 for a metal's p."}, "notes": ["Our DFT code projects the states on free atoms' orbitals, made orthogonal by Löwdin's method, and our own script averages over energy, so counts and shares are approximate.", "A shell's centre is the mean energy of the middle 80% of its filled states, over all its element's atoms, and its marks are the means around their 10% and 90% points. Its count includes its share of the bonds, so a formally empty shell has one too.", "What a shell has below the lowest energy that is counted, as in the 2s bands of N, O and F, is left out, so its count can be short.", "Energies are from the valence-band top, and states are counted down to −12 eV. A shell may have gaps between its marks, so its centre is a mean and needn't be a level. Weight in a distant band can pull a mark far out, and the centre too.", "The shares of the highest filled and the lowest empty state are means over any states that are degenerate with them. Those within 0.3 eV can differ, since a flatter band nearby can outweigh that state.", "The rest of the states lies in shells that aren't named, such as most elements' outer s, or in no orbital, as between the atoms. Most metals' empty p shells aren't projected on, so their neighbours' counts and shares take in part of that weight.", "The empty d shell of Ra is projected on for the shares, and not for the counts.", "The d shell of Ra is wide enough to take in part of the neighbours' states, so its weight in the filled states can be too high.", "These states are calculated without spin–orbit coupling, which would split I 5p.", "The remaining notes are on the crystal's structure and ground state.", "Rough estimates, from structures that learned potentials relaxed, put some other structures of this formula higher, and DFT didn't calculate them.", "Nearly all the compounds of Ra from which the hull is built are copies of like elements' compounds, so a missing competing phase is likelier than usual.", "The gap in r²SCAN is typically 20 to 30% too narrow, by our tests."], "values": {"filled_shells": {"I 5p": {"electrons_per_atom": 2.3, "centre_eV": -4.57, "lower_mark_eV": -6.8, "upper_mark_eV": -2.5}, "O 2p": {"electrons_per_atom": 5.0, "centre_eV": -1.81, "lower_mark_eV": -5.1, "upper_mark_eV": -0.4}}, "shares_within_0.3_eV_of_the_valence_band_top_percent": {"O 2p": 85, "I 5p": 5, "Ra 6d": 1, "the rest": 9}, "shares_within_0.3_eV_of_the_conduction_band_bottom_percent": {"I 5p": 52, "O 2p": 29, "Ra 6d": 3, "the rest": 16}, "shares_of_the_highest_filled_state_percent": {"O 2p": 79, "I 5p": 8, "Ra 6d": 1, "the rest": 12}, "shares_of_the_lowest_empty_state_percent": {"I 5p": 51, "O 2p": 27, "Ra 6d": 3, "the rest": 18}}, "structure": {"cell": {"a": 12.823, "b": 8.033, "c": 8.751, "beta": 128.96}, "sites": [["Ra", "4e", 0, 0.1299, 0.25], ["I", "8f", 0.18, 0.4717, 0.686], ["O", "8f", 0.0809, 0.3401, 0.0763], ["O", "8f", 0.1527, 0.0603, 0.6578], ["O", "8f", 0.1823, 0.4041, 0.4904]], "relaxed_in": "r²SCAN", "starting_structure": "a guess, made by putting other elements into another crystal's structure, with its cell estimated from like compounds, by learned potentials and a fit to DFT's volumes"}, "ground_state": {"method": "r²SCAN", "program": "our DFT code", "energy_above_hull_meV_per_atom": 0, "magnetic_order": "none"}, "run_times": {"this_property": ["Our DFT code, r²SCAN single point with density of states, 2 runs (18 atoms, 5×5×5 k-mesh, 10×10×10 k-mesh for the density of states): 80 s each on 16 vCPUs (Intel Xeon).", "Of these, the runs added for the analysis of the shells (methods run: r²SCAN) used 21 vCPU-minutes.", "Of these, the runs added for the analysis of the band edges (methods run: r²SCAN) used 21 vCPU-minutes.", "A calculation may also rest on runs that weren't added for it."]}}